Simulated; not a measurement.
{"material": "I-42d ZnSnAs₂(100) on Fm-3m MgO(100)", "family": "junctions of semiconductors and insulators", "design": {"substrate": "MgO", "film": "ZnSnAs2", "fit": 1}, "method": "One abrupt interface between two stoichiometric slabs in vacuum, at 0 K, with the film strained to the substrate. Indices are on the axes of each space group's standard setting. Each crystal was relaxed beforehand in r²SCAN+rVV10 in VASP. The learned potential PET-MAD ranked its faces and endings, and with D3 chose the arrangement, and but for magnetic metals and some other magnets set the film's thinning and inner displacements and each slab's far face, which DFT holds as they are. r²SCAN+rVV10 in our DFT code (PAW, 480 eV, dipole correction) relaxed up to 6 Å on each side of the interface, and the same atoms of each slab alone, for up to three pairs of endings. The values are those of the pair with the highest work of separation less the cost of its two cuts, which is the potential's less what the bare slabs gain in DFT. Band edges are those of the unstrained bulk crystals in HSE06, plus any spin–orbit shift from r²SCAN in VASP, lined up by the atoms' potentials in each slab's middle, and followed to the interface along any field there.", "check_against_measurements": {"summary": "The valence offsets were compared with published measurements on 103 pairs, whatever face was measured, and the conduction offsets on 40, many of them derived from measured gaps. They were 0.91 and 0.93 eV off (root mean square). Half of the valence offsets were within 0.38 eV, but 19 missed by over 1 eV, and the worst by 3.9 eV. Sorted afterwards, those with a face that is said to be made neutral by a partly filled plane, or with a warning of a field, did no better than predicting no change, and those with a gap of over 6 eV were about 1.2 eV off. The work and the dipole are unchecked. About a fifth of the library was added after this comparison: most of its magnets, ordered alloys and semimetals, every crystal of over 24 atoms, and those with Pr, Nd or a noble gas.", "properties": {"valence offset": {"bar": "missed, with a mean error in a change of 0.92 eV, against a bar of 0.35 and 1.76 for predicting no change", "least_change_taken_as_resolved": "0.95 eV"}, "conduction offset": {"bar": "missed, with a mean error in a change of 0.70 eV, against a bar of 0.35 and 1.42 for predicting no change", "least_change_taken_as_resolved": "0.95 eV"}}}, "warnings": ["Nothing tests how far the two crystals would react in time, or whether this interface could be grown. Other faces, endings or oxygen contents can give very different values."], "caution": "Some of these results are doubtful; see the notes after them.", "substrate": {"formula": "MgO", "space_group": "Fm-3m", "lattice_lengths_A": [4.185, 4.185, 4.185], "face": "(100)", "cells_in_the_ending": 1, "outer_planes_before_relaxing": "MgO, MgO at 2.1 Å", "on_the_relaxed_bare_face": "each element's outermost atom lies at a depth of 0.0 Å for O and 0.0 Å for Mg", "hse06_gap_eV": 6.69, "r2scan_rvv10_gap_without_spin_orbit_coupling_eV": 5.78, "spin_orbit_coupling_included": false, "bare_ionisation_energy_eV": 6.3, "bare_electron_affinity_eV": -0.39}, "film": {"formula": "ZnSnAs2", "space_group": "I-42d", "lattice_lengths_A": [5.851, 5.851, 11.709], "face": "(100)", "cells_in_the_ending": 1, "outer_planes_before_relaxing": "ZnSn, As₄ at 1.5 Å, Zn₂Sn₂ at 2.9 Å (the cut goes through a plane of Zn₂Sn₂, and leaves it partly filled, with ZnSn)", "on_the_relaxed_bare_face": "each element's outermost atom lies at a depth of 0.0 Å for Sn, 1.6 Å for Zn and 1.7 Å for As", "note": "The lattice lengths are the unstrained crystal's, and the bare levels the strained film's.", "hse06_gap_eV": 0.64, "r2scan_rvv10_gap_without_spin_orbit_coupling_eV": 0.35, "spin_orbit_coupling_included": true, "bare_ionisation_energy_eV": 4.4, "bare_electron_affinity_eV": 3.76}, "fit": "1 cell of ZnSnAs₂(100) on 8 of MgO(100), with [010] along [011], in 70.0 Å² and 208 atoms; the film is strained by +1.1% and +1.1% in the plane and −1.1% along its normal", "values": {"valence_offset_eV": 3.02, "conduction_offset_eV": -3.03, "work_of_separation_J_per_m2": 0.6, "shortest_distance_across_A": 2.14, "interface_dipole_eV": 1.12, "alignment": "straddling (type I), with the lower conduction edge in ZnSnAs₂ and the higher valence edge in ZnSnAs₂"}, "standard_errors": {}, "definitions": {"valence_offset_eV": "The film's valence edge less the substrate's.", "conduction_offset_eV": "The film's conduction edge less the substrate's.", "work_of_separation_J_per_m2": "The energy to part the interface into two relaxed slabs, with the film still strained.", "shortest_distance_across_A": "The shortest distance between an atom of the substrate and one of the film.", "interface_dipole_eV": "How far joining raises the film's levels against the substrate's, from where a common vacuum level puts them."}, "search": ["the learned potential PET-MAD, with D3's dispersion, relaxed 32 placings of 2 pairs of endings, and has a work of separation of 0.70 J/m² for this one", "MgO ends, before relaxing and in one cell of its face, in MgO, MgO at 2.1 Å", "ZnSnAs₂ ends, before relaxing and in one cell of its face, in ZnSn, As₄ at 1.5 Å, Zn₂Sn₂ at 2.9 Å (the cut goes through a plane of Zn₂Sn₂, and leaves it partly filled, with ZnSn)"], "other_endings": ["in the same DFT with ZnSnAs₂ ending in As₂, Zn₂Sn₂ at 1.6 Å, As₄ at 3.1 Å (the cut goes through a plane of As₄, and leaves it partly filled, with As₂), which ranks 0.28 J/m² behind: valence offset +1.44 eV, conduction offset −4.61 eV, dipole +0.17 eV and work of separation 0.23 J/m², with a bare ionisation energy of 5.02 eV for ZnSnAs₂ and As–Mg nearest across (its joined cell's furthest atom, of Zn, moved 1.02 Å)"], "bonding": "shortest distance across 2.14 Å (Zn–O, the film's atom first); contacts within 1.17 times their covalent radii and 0.7 Å of both atoms' shortest: Zn–O 1.4 per nm² at 2.14 Å, Sn–O 1.4 per nm² at 2.20 Å, As–Mg 5.7 per nm² at 2.88–2.97 Å", "structure": {"cell_A": [[5.918, 0.0, 0.0], [0.0, 11.836, 0.0], [0.0, 0.0, 53.76]], "symbols": "Mg O Mg O Mg O Mg O Mg O Mg O Mg O Mg O Mg O Mg O Mg O Mg O Mg O Mg O Mg O Mg O Mg O Mg O Mg O Mg O Mg O Mg O Mg O Mg O Mg O Mg O Mg O Mg O Mg O Mg O Mg O Mg O Mg O Mg O Mg O Mg O Mg O Mg O Mg O Mg O Mg O Mg O Mg O Mg O Mg O Mg O Mg O Mg O Mg O Mg O Mg O Mg O Mg O Mg O Mg O Mg O Mg O Mg O Mg O Mg O Mg O Mg O Mg O Mg O Mg O Mg O Mg O Mg O Mg O Mg O Mg O Mg O Zn Sn As As As As Zn Zn Sn Sn As As As As Zn Zn Sn Sn As As As As Zn Zn Sn Sn As As As As Zn Zn Sn Sn As As As As Zn Zn Sn Sn As As As As Zn Zn Sn Sn As As As As Zn Zn Sn Sn As As As As Zn Sn", "substrate_atoms": 144, "positions_from_the_learned_potential_A": [[5.92, 11.84, 6.74], [1.48, 1.48, 6.73], [1.48, 1.48, 8.83], [5.92, 11.84, 8.85], [2.96, 2.96, 10.93], [1.48, 1.48, 10.94], [1.48, 1.48, 13.03], [0.0, 2.96, 13.03], [0.0, 0.0, 15.12], [1.48, 1.48, 15.12], [1.48, 1.48, 17.21], [2.96, 0.0, 17.21], [5.92, 0.0, 19.31], [1.48, 1.48, 19.29], [1.48, 1.48, 21.41], [5.91, 0.01, 21.38], [0.03, 11.82, 23.47], [1.49, 1.47, 23.46], [5.92, 2.96, 6.74], [1.48, 4.44, 6.73], [1.48, 4.44, 8.83], [5.92, 2.96, 8.85], [2.96, 5.92, 10.93], [1.48, 4.44, 10.94], [1.48, 4.44, 13.03], [0.0, 5.92, 13.03], [0.0, 2.96, 15.12], [1.48, 4.44, 15.12], [1.48, 4.44, 17.21], [2.96, 2.96, 17.21], [5.92, 2.96, 19.32], [1.48, 4.44, 19.3], [1.48, 4.43, 21.39], [5.91, 2.95, 21.38], [0.04, 2.98, 23.61], [1.48, 4.43, 23.4], [5.92, 5.92, 6.74], [1.48, 7.4, 6.73], [1.48, 7.4, 8.83], [5.92, 5.92, 8.85], [2.96, 8.88, 10.93], [1.48, 7.4, 10.94], [1.48, 7.4, 13.03], [0.0, 8.88, 13.03], [0.0, 5.92, 15.12], [1.48, 7.4, 15.12], [1.48, 7.4, 17.21], [2.96, 5.92, 17.21], [0.0, 5.92, 19.31], [1.48, 7.4, 19.29], [1.48, 7.4, 21.42], [5.9, 5.94, 21.39], [0.04, 5.87, 23.47], [1.48, 7.4, 23.47], [5.92, 8.88, 6.74], [1.48, 10.36, 6.73], [1.48, 10.36, 8.83], [5.92, 8.88, 8.85], [2.96, 11.84, 10.93], [1.48, 10.36, 10.94], [1.48, 10.36, 13.03], [5.92, 11.84, 13.03], [0.0, 8.88, 15.12], [1.48, 10.36, 15.12], [1.48, 10.36, 17.21], [2.96, 8.88, 17.21], [0.0, 8.88, 19.32], [1.48, 10.35, 19.3], [1.48, 10.36, 21.39], [5.9, 8.86, 21.4], [0.04, 8.93, 23.57], [1.48, 10.36, 23.42], [2.96, 11.84, 6.74], [4.44, 1.48, 6.73], [4.44, 1.48, 8.83], [2.96, 11.84, 8.85], [5.92, 2.96, 10.93], [4.44, 1.48, 10.94], [4.44, 1.48, 13.03], [2.96, 2.96, 13.03], [2.96, 0.0, 15.12], [4.44, 1.48, 15.12], [4.44, 1.48, 17.21], [5.92, 0.0, 17.21], [2.96, 0.0, 19.32], [4.44, 1.48, 19.28], [4.44, 1.48, 21.41], [2.97, 0.01, 21.38], [2.94, 11.82, 23.57], [4.44, 1.48, 23.61], [2.96, 2.96, 6.74], [4.44, 4.44, 6.73], [4.44, 4.44, 8.83], [2.96, 2.96, 8.85], [5.92, 5.92, 10.93], [4.44, 4.44, 10.94], [4.44, 4.44, 13.03], [2.96, 5.92, 13.03], [2.96, 2.96, 15.12], [4.44, 4.44, 15.12], [4.44, 4.44, 17.21], [5.92, 2.96, 17.21], [2.96, 2.96, 19.31], [4.44, 4.44, 19.29], [4.44, 4.43, 21.42], [2.97, 2.95, 21.38], [2.93, 2.98, 23.47], [4.44, 4.45, 23.47], [2.96, 5.92, 6.74], [4.44, 7.4, 6.73], [4.44, 7.4, 8.83], [2.96, 5.92, 8.85], [5.92, 8.88, 10.93], [4.44, 7.4, 10.94], [4.44, 7.4, 13.03], [2.96, 8.88, 13.03], [2.96, 5.92, 15.12], [4.44, 7.4, 15.12], [4.44, 7.4, 17.21], [5.92, 5.92, 17.21], [2.96, 5.92, 19.32], [4.44, 7.4, 19.28], [4.44, 7.39, 21.37], [2.98, 5.94, 21.4], [2.91, 5.86, 23.59], [4.45, 7.4, 23.75], [2.96, 8.88, 6.74], [4.44, 10.36, 6.73], [4.44, 10.36, 8.83], [2.96, 8.88, 8.85], [5.92, 11.84, 10.93], [4.44, 10.36, 10.94], [4.44, 10.36, 13.03], [2.96, 11.84, 13.03], [2.96, 8.88, 15.12], [4.44, 10.36, 15.12], [4.44, 10.36, 17.21], [5.92, 8.88, 17.21], [2.96, 8.88, 19.31], [4.44, 10.35, 19.29], [4.44, 10.36, 21.41], [2.98, 8.86, 21.39], [2.92, 8.92, 23.46], [4.44, 10.35, 23.47], [1.46, 10.31, 47.03], [1.4, 4.62, 46.84], [5.75, 0.16, 46.88], [3.1, 8.69, 46.88], [3.15, 2.86, 46.78], [5.6, 6.3, 46.76], [4.48, 4.51, 45.29], [1.52, 7.56, 45.34], [4.38, 10.33, 45.29], [1.46, 1.42, 45.23], [2.94, 5.96, 43.98], [5.78, 2.99, 43.82], [0.13, 8.91, 43.81], [2.99, 0.01, 43.64], [1.48, 10.38, 42.38], [4.44, 1.51, 42.38], [1.48, 4.46, 42.38], [4.44, 7.42, 42.38], [0.0, 0.03, 41.08], [2.83, 8.9, 40.94], [3.1, 2.99, 40.93], [0.01, 5.94, 40.79], [4.44, 4.46, 39.49], [1.48, 7.43, 39.49], [4.44, 10.38, 39.49], [1.49, 1.5, 39.49], [2.96, 5.94, 38.18], [5.79, 2.98, 38.05], [0.14, 8.91, 38.04], [2.96, 0.03, 37.9], [1.48, 10.38, 36.6], [4.44, 1.51, 36.6], [1.48, 4.46, 36.6], [4.44, 7.42, 36.6], [0.0, 0.03, 35.29], [2.83, 8.9, 35.15], [3.1, 2.99, 35.15], [0.01, 5.94, 35.01], [4.44, 4.46, 33.71], [1.48, 7.43, 33.71], [4.44, 10.38, 33.71], [1.49, 1.5, 33.71], [2.96, 5.94, 32.4], [5.79, 2.98, 32.26], [0.14, 8.91, 32.26], [2.96, 0.03, 32.12], [1.48, 10.38, 30.81], [4.44, 1.51, 30.81], [1.48, 4.46, 30.82], [4.44, 7.42, 30.82], [0.03, 0.06, 29.55], [2.83, 8.89, 29.37], [3.11, 2.99, 29.38], [5.9, 5.93, 29.21], [4.45, 4.4, 27.87], [1.53, 7.37, 27.93], [4.45, 10.44, 27.99], [1.44, 1.57, 27.93], [2.68, 5.64, 26.47], [0.1, 3.2, 26.4], [0.27, 9.07, 26.46], [2.79, 11.71, 26.4], [4.44, 1.53, 25.87], [4.41, 7.34, 26.01]], "relaxed_positions_A": [[5.92, 11.84, 6.74], [1.48, 1.48, 6.73], [1.48, 1.48, 8.83], [5.92, 11.84, 8.85], [2.96, 2.96, 10.93], [1.48, 1.48, 10.94], [1.48, 1.48, 13.03], [0.0, 2.96, 13.03], [0.0, 0.0, 15.12], [1.48, 1.48, 15.12], [1.48, 1.48, 17.21], [2.96, 0.0, 17.21], [5.92, 0.0, 19.31], [1.48, 1.48, 19.31], [1.48, 1.48, 21.42], [5.91, 0.01, 21.41], [0.03, 11.81, 23.49], [1.48, 1.47, 23.49], [5.92, 2.96, 6.74], [1.48, 4.44, 6.73], [1.48, 4.44, 8.83], [5.92, 2.96, 8.85], [2.96, 5.92, 10.93], [1.48, 4.44, 10.94], [1.48, 4.44, 13.03], [0.0, 5.92, 13.03], [0.0, 2.96, 15.12], [1.48, 4.44, 15.12], [1.48, 4.44, 17.21], [2.96, 2.96, 17.21], [5.92, 2.96, 19.32], [1.48, 4.44, 19.32], [1.48, 4.43, 21.4], [5.91, 2.95, 21.41], [0.04, 2.98, 23.6], [1.48, 4.43, 23.43], [5.92, 5.92, 6.74], [1.48, 7.4, 6.73], [1.48, 7.4, 8.83], [5.92, 5.92, 8.85], [2.96, 8.88, 10.93], [1.48, 7.4, 10.94], [1.48, 7.4, 13.03], [0.0, 8.88, 13.03], [0.0, 5.92, 15.12], [1.48, 7.4, 15.12], [1.48, 7.4, 17.21], [2.96, 5.92, 17.21], [0.0, 5.92, 19.31], [1.48, 7.4, 19.31], [1.48, 7.4, 21.43], [5.9, 5.94, 21.42], [0.05, 5.86, 23.48], [1.48, 7.4, 23.5], [5.92, 8.88, 6.74], [1.48, 10.36, 6.73], [1.48, 10.36, 8.83], [5.92, 8.88, 8.85], [2.96, 11.84, 10.93], [1.48, 10.36, 10.94], [1.48, 10.36, 13.03], [5.92, 11.84, 13.03], [0.0, 8.88, 15.12], [1.48, 10.36, 15.12], [1.48, 10.36, 17.21], [2.96, 8.88, 17.21], [0.0, 8.88, 19.31], [1.48, 10.35, 19.32], [1.48, 10.36, 21.4], [5.9, 8.86, 21.43], [0.04, 8.93, 23.58], [1.48, 10.36, 23.45], [2.96, 11.84, 6.74], [4.44, 1.48, 6.73], [4.44, 1.48, 8.83], [2.96, 11.84, 8.85], [5.92, 2.96, 10.93], [4.44, 1.48, 10.94], [4.44, 1.48, 13.03], [2.96, 2.96, 13.03], [2.96, 0.0, 15.12], [4.44, 1.48, 15.12], [4.44, 1.48, 17.21], [5.92, 0.0, 17.21], [2.96, 0.0, 19.32], [4.44, 1.48, 19.3], [4.44, 1.48, 21.41], [2.97, 0.01, 21.41], [2.93, 11.81, 23.56], [4.44, 1.48, 23.67], [2.96, 2.96, 6.74], [4.44, 4.44, 6.73], [4.44, 4.44, 8.83], [2.96, 2.96, 8.85], [5.92, 5.92, 10.93], [4.44, 4.44, 10.94], [4.44, 4.44, 13.03], [2.96, 5.92, 13.03], [2.96, 2.96, 15.12], [4.44, 4.44, 15.12], [4.44, 4.44, 17.21], [5.92, 2.96, 17.21], [2.96, 2.96, 19.31], [4.44, 4.44, 19.31], [4.44, 4.43, 21.43], [2.97, 2.95, 21.4], [2.93, 2.99, 23.49], [4.44, 4.44, 23.5], [2.96, 5.92, 6.74], [4.44, 7.4, 6.73], [4.44, 7.4, 8.83], [2.96, 5.92, 8.85], [5.92, 8.88, 10.93], [4.44, 7.4, 10.94], [4.44, 7.4, 13.03], [2.96, 8.88, 13.03], [2.96, 5.92, 15.12], [4.44, 7.4, 15.12], [4.44, 7.4, 17.21], [5.92, 5.92, 17.21], [2.96, 5.92, 19.31], [4.44, 7.4, 19.3], [4.44, 7.39, 21.35], [2.98, 5.94, 21.43], [2.91, 5.86, 23.6], [4.45, 7.4, 23.85], [2.96, 8.88, 6.74], [4.44, 10.36, 6.73], [4.44, 10.36, 8.83], [2.96, 8.88, 8.85], [5.92, 11.84, 10.93], [4.44, 10.36, 10.94], [4.44, 10.36, 13.03], [2.96, 11.84, 13.03], [2.96, 8.88, 15.12], [4.44, 10.36, 15.12], [4.44, 10.36, 17.21], [5.92, 8.88, 17.21], [2.96, 8.88, 19.31], [4.44, 10.35, 19.31], [4.44, 10.36, 21.42], [2.98, 8.86, 21.42], [2.91, 8.93, 23.48], [4.43, 10.35, 23.5], [1.47, 10.32, 47.11], [1.41, 4.63, 46.93], [5.75, 0.16, 46.96], [3.11, 8.7, 46.96], [3.15, 2.87, 46.86], [5.61, 6.3, 46.84], [4.49, 4.51, 45.37], [1.53, 7.56, 45.42], [4.39, 10.33, 45.38], [1.47, 1.42, 45.32], [2.95, 5.96, 44.07], [5.79, 2.99, 43.91], [0.14, 8.92, 43.89], [2.99, 0.01, 43.72], [1.49, 10.39, 42.47], [4.45, 1.51, 42.47], [1.49, 4.47, 42.47], [4.45, 7.43, 42.47], [0.01, 0.03, 41.16], [2.84, 8.91, 41.02], [3.1, 2.99, 41.02], [0.01, 5.95, 40.88], [4.45, 4.47, 39.57], [1.49, 7.43, 39.57], [4.45, 10.39, 39.58], [1.49, 1.51, 39.58], [2.97, 5.95, 38.27], [5.8, 2.99, 38.13], [0.14, 8.91, 38.13], [2.97, 0.03, 37.99], [1.49, 10.39, 36.68], [4.45, 1.51, 36.68], [1.49, 4.47, 36.68], [4.45, 7.43, 36.68], [0.01, 0.03, 35.38], [2.84, 8.91, 35.24], [3.1, 2.99, 35.23], [0.01, 5.95, 35.09], [4.45, 4.47, 33.79], [1.49, 7.43, 33.79], [4.45, 10.39, 33.79], [1.49, 1.51, 33.79], [2.97, 5.95, 32.48], [5.8, 2.99, 32.34], [0.14, 8.91, 32.34], [2.97, 0.03, 32.2], [1.49, 10.39, 30.9], [4.45, 1.51, 30.9], [1.49, 4.47, 30.9], [4.45, 7.43, 30.9], [0.04, 0.07, 29.63], [2.85, 8.9, 29.46], [3.1, 2.99, 29.46], [5.91, 5.93, 29.3], [4.42, 4.42, 27.96], [1.54, 7.38, 28.02], [4.46, 10.44, 28.08], [1.44, 1.58, 27.99], [2.68, 5.66, 26.54], [0.06, 3.2, 26.47], [0.26, 9.07, 26.54], [2.81, 11.72, 26.47], [4.44, 1.52, 25.81], [4.4, 7.35, 26.05]], "largest_force_eV_per_A": 0.029}, "notes_on_the_results": {"known_limit": "Our DFT code often warns that a k-mesh, which is shifted off Γ, lacks the crystal's symmetry. For 107 bulk crystals with that warning, the HSE06 gaps were within 0.1 eV of VASP's. Its effect on the slabs is untested. ", "warnings": ["ZnSnAs₂'s bare levels, and so the dipole, are those of its partly filled plane, and may be far from a real surface's. So may the line-up, where the crystals hardly bond."]}, "run_times": ["structure search with the learned potential PET-MAD and D3 (208 atoms): 577 s on 16 vCPUs (AMD EPYC).", "r²SCAN+rVV10 potentials and edges of a bulk crystal in our DFT code, 2 runs (2 to 8 atoms): 6 s each on 16 vCPUs (AMD EPYC, Intel Xeon).", "HSE06 band edges of a bulk crystal in our DFT code, 2 runs (2 to 8 atoms): 4 to 9 s each on 16 vCPUs (AMD EPYC).", "r²SCAN+rVV10 relaxation of a slab in our DFT code, 5 runs (64 to 208 atoms): 85 to 1,211 s each on 16 vCPUs (AMD EPYC, Intel Xeon).", "r²SCAN+rVV10 single point of a slab in our DFT code, 5 runs (64 to 208 atoms): 28 to 471 s each on 16 vCPUs (AMD EPYC, Intel Xeon)."]}